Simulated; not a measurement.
{"material": "amorphous Si₉₄Ti₆ oxide", "family": "silicate, aluminate and oxynitride glasses", "design": {"Al": 0, "Mg": 0, "Sr": 0, "La": 0, "Y": 0, "Sc": 0, "Ta": 0, "Ti": 6, "nitrogen": 0}, "nominal_atomic_percent": {"Si": 31.33, "Ti": 2.0, "O": 66.67}, "method": "One small cell of this glass, which a learned potential quenched from the melt. r²SCAN in the DFT code relaxed the atoms without spin, in a cell whose volume the potential had set, and HSE06 was run on the result. A gap lies between a cell's highest filled and lowest empty levels at Γ, so tail and defect states count. The formation energy is from the elements' crystals and O₂ and N₂ molecules, with no correction. The quench is many orders of magnitude faster than any real melt's, and the glass has no hydrogen or pores, so a deposited film may be denser or lighter. This composition may crystallise or unmix when it is really melted.", "check_against_measurements": "None of these values has been checked against measurements.", "atoms_in_the_cell": {"O": 54, "Si": 25, "Ti": 2}, "shows_crystalline_order": false, "formation_energy_ev_per_atom": -2.95, "r2scan_gap_ev": 4.397, "hse06_gap_ev": 5.745, "relaxation": {"converged": true, "steps": 6, "energy_change_ev": -0.051, "largest_force_left_ev_per_angstrom": 0.018}, "structure_from_the_learned_potential": {"cubic_cell_side_angstrom": 10.743, "positions_angstrom": {"O": [[9.703, 3.98, 5.896], [9.067, 6.57, 3.978], [3.176, 4.264, 8.396], [9.021, 4.797, 8.238], [10.138, 5.566, 1.915], [1.004, 8.832, 9.386], [4.008, 1.512, 3.395], [9.12, 1.596, 3.035], [4.545, 7.597, 10.146], [7.166, 3.404, 6.845], [1.677, 3.814, 6.261], [5.724, 1.174, 7.091], [4.343, 7.752, 7.539], [9.295, 9.41, 4.922], [1.822, 0.489, 9.948], [2.759, 2.851, 10.524], [2.959, 7.932, 5.132], [2.943, 9.798, 3.065], [4.409, 3.307, 6.35], [0.234, 0.584, 5.182], [0.177, 9.33, 6.924], [7.753, 5.809, 6.065], [8.779, 8.719, 2.395], [5.342, 5.871, 1.16], [0.74, 7.625, 3.073], [4.536, 1.197, 9.411], [6.131, 2.326, 4.713], [0.603, 5.558, 4.485], [5.587, 9.695, 8.714], [8.574, 6.271, 10.565], [8.453, 8.777, 10.446], [2.906, 5.506, 10.68], [7.142, 8.071, 4.566], [7.301, 10.497, 3.568], [0.556, 3.107, 4.014], [9.983, 0.05, 9.314], [7.376, 0.901, 9.021], [1.49, 1.088, 2.463], [9.395, 3.857, 0.011], [3.313, 7.293, 1.868], [0.768, 4.279, 9.374], [6.474, 5.78, 3.706], [10.657, 9.849, 0.806], [1.627, 7.262, 7.416], [6.884, 7.451, 8.798], [9.64, 2.392, 8.583], [3.451, 5.71, 6.24], [3.648, 0.629, 1.012], [9.672, 7.531, 8.435], [5.136, 3.837, 2.72], [8.969, 0.385, 6.955], [6.475, 1.761, 2.211], [8.209, 0.164, 1.088], [7.587, 4.659, 1.69]], "Si": [[2.362, 4.245, 9.784], [0.448, 4.135, 5.24], [8.125, 9.148, 3.858], [6.132, 5.048, 2.297], [0.401, 8.171, 8.029], [8.385, 7.47, 9.491], [9.933, 3.843, 9.225], [9.051, 9.526, 0.991], [5.813, 0.55, 8.595], [3.995, 6.571, 0.564], [7.594, 6.508, 4.611], [5.393, 2.339, 3.276], [3.167, 4.241, 6.793], [7.775, 0.874, 2.473], [10.513, 6.338, 3.315], [8.927, 0.943, 8.491], [5.345, 8.091, 8.799], [3.081, 7.237, 6.616], [3.203, 1.291, 10.356], [10.03, 10.31, 6.022], [8.924, 5.121, 0.901], [8.402, 4.476, 6.757], [3.033, 0.569, 2.502], [0.546, 10.231, 10.076], [5.864, 2.576, 6.283]], "Ti": [[0.123, 1.463, 3.588], [2.514, 8.075, 3.331]]}}, "structure_relaxed_by_dft": {"cubic_cell_side_angstrom": 10.743, "positions_angstrom": {"O": [[9.726, 4.032, 5.886], [9.088, 6.548, 3.988], [3.165, 4.236, 8.386], [9.032, 4.797, 8.238], [10.154, 5.621, 1.886], [0.98, 8.821, 9.362], [4.038, 1.499, 3.398], [9.129, 1.506, 3.072], [4.535, 7.576, 10.155], [7.196, 3.396, 6.837], [1.694, 3.827, 6.225], [5.719, 1.185, 7.107], [4.307, 7.769, 7.551], [9.305, 9.51, 4.86], [1.824, 0.449, 9.956], [2.726, 2.822, 10.509], [2.933, 7.914, 5.125], [2.994, 9.778, 3.05], [4.438, 3.33, 6.345], [0.261, 0.641, 5.255], [0.137, 9.313, 6.903], [7.749, 5.816, 6.076], [8.777, 8.731, 2.38], [5.348, 5.86, 1.176], [0.738, 7.671, 3.079], [4.519, 1.189, 9.412], [6.154, 2.306, 4.723], [0.656, 5.561, 4.432], [5.571, 9.693, 8.725], [8.544, 6.281, 10.561], [8.454, 8.78, 10.429], [2.926, 5.468, 10.672], [7.18, 8.078, 4.585], [7.237, 10.468, 3.517], [0.532, 3.118, 3.991], [9.973, 0.031, 9.302], [7.365, 0.886, 9.036], [1.501, 1.048, 2.532], [9.386, 3.877, 0.023], [3.298, 7.245, 1.874], [0.762, 4.27, 9.373], [6.474, 5.799, 3.724], [10.655, 9.843, 0.797], [1.601, 7.251, 7.399], [6.865, 7.447, 8.796], [9.619, 2.393, 8.612], [3.466, 5.718, 6.249], [3.647, 0.639, 1.023], [9.646, 7.518, 8.415], [5.162, 3.836, 2.749], [8.955, 0.41, 6.959], [6.503, 1.788, 2.209], [8.208, 0.17, 1.07], [7.612, 4.689, 1.732]], "Si": [[2.358, 4.224, 9.774], [0.464, 4.156, 5.215], [8.121, 9.162, 3.837], [6.143, 5.054, 2.323], [0.376, 8.163, 8.01], [8.37, 7.472, 9.481], [9.926, 3.845, 9.241], [9.048, 9.533, 0.974], [5.801, 0.546, 8.602], [3.997, 6.543, 0.574], [7.608, 6.514, 4.619], [5.419, 2.335, 3.284], [3.178, 4.241, 6.782], [7.775, 0.852, 2.467], [10.532, 6.364, 3.299], [8.912, 0.943, 8.501], [5.323, 8.089, 8.806], [3.065, 7.236, 6.608], [3.188, 1.272, 10.359], [10.022, 10.349, 6.027], [8.924, 5.152, 0.907], [8.415, 4.488, 6.755], [3.043, 0.563, 2.517], [0.537, 10.21, 10.065], [5.878, 2.576, 6.289]], "Ti": [[0.122, 1.452, 3.638], [2.518, 8.074, 3.325]]}}, "run_times": ["a learned potential's quench at 7 K/ps in LAMMPS, 4 melts to a run, 4 runs (399 atoms): 3,126 to 3,178 s each on 4 vCPUs (Intel Xeon).", "a learned potential's quench of 6 small cells in LAMMPS (81 atoms): 184 s on 4 vCPUs (AMD EPYC).", "r²SCAN relaxation, 6 runs (81 atoms): 21 to 57 s each on 16 vCPUs (AMD EPYC).", "r²SCAN single point, 6 runs (81 atoms): 6 to 12 s each on 16 vCPUs (AMD EPYC, Intel Xeon).", "HSE06 single point, 6 runs (81 atoms): 14 to 21 s each on 16 vCPUs (AMD EPYC)."]}